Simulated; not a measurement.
{"reaction": "GeCl3CH2CH3 + Zn(C2H5)2 → GeCl2(CH2CH3)2 + Zn(C2H5)Cl", "what": "Exchange of ligands in the gas: Cl on Ge changes places with C2H5 on the Zn of Zn(C2H5)2.", "about": "One reaction of two uncharged molecules in the gas. The first is a precursor for atomic layer or chemical vapour deposition, a fragment of one or the product of its earlier exchanges, and the other a co-reactant, etchant, by-product or radical that it may meet. Such reactions run where doses overlap, and are only analogues of those on a surface. The reaction was listed by rule, so the same pair may react faster in another way, and its molecules may never have been made. Each is taken as a monomer, though some, such as BH3 and many of Al's, dimerise. Formulas show which atoms are joined, and no multiple bonds.", "method": {"program": "PySCF 2.15.1, in Gaussian basis sets with density fitting. Elements beyond Kr have scalar-relativistic core potentials, and lighter ones no relativity.", "search": "The learned potential OrbMol-v2 searched each molecule's shapes, conformers and spins. It sought the path from random guesses with the bonds half made, and by drawing the free molecules together, and followed each saddle down on both sides. Isomers of one complex are taken to interconvert freely.", "structures": "The lowest few forms of each molecule and the lowest path's saddles were relaxed in ωB97X-D3(BJ), in def2-TZVP with def2-SVP on C and H. So were that path's intermediates, and the reactants' complex and the deepest one where the potential binds them by over 34 kJ/mol, in one whole spin. That functional also gave the harmonic vibrations (by finite differences), the dipoles, the Mayer bond orders and the Hirshfeld charges, whose free atoms are spherical, spin-restricted Hartree–Fock ones.", "energies": "Single points on those structures in def2-TZVPD, with no counterpoise correction. ωB97M-V is the main method, and each molecule has the spin that is lowest in it. Open shells are unrestricted, and so is a singlet saddle, pair's complex or molecule with a partly filled d shell, where ωB97X-D3(BJ) finds that lower. Those states were tested for stability only in that functional, from which the others start. The d⁰ molecules of Cr, Ru and Os were tested too, unless a doubt says otherwise, but are taken as open shells only where all four functionals prefer that by 8 kJ/mol or more, since exact exchange favours it. Other singlet molecules are restricted and untested. r²SCAN has no exact exchange, and usually puts barriers too low. Spin–orbit coupling is left out, but for the levels of free O, OH and halogen atoms, which are from separate first-order PBE0 runs in our DFT code.", "CCSD(T)": "On restricted Hartree–Fock orbitals with a frozen core, in def2-TZVPP, plus MP2's change on going to def2-QZVPP. It isn't extrapolated to a complete basis. Transition metals' outer s and p shells, and the d shells of Ga to Br and In to I, are correlated in these valence bases with no counterpoise correction, which overbinds their saddles and complexes (by up to 26 kJ/mol, or 39%, in a few tests in MP2).", "thermal_terms": "Ideal gases at 1 bar, of rigid rotors with unscaled harmonic vibrations, each in one conformer. The entropy of modes under about 100 cm⁻¹ is damped by Grimme's formula. All the methods share these terms.", "rates": "Transition-state theory from the free reactants over each saddle, with Eckart's tunnelling. That is in series with their meeting, as hard spheres 5 Å across, and with the products' parting, by detailed balance with such a meeting (or for a single product, with its falling apart at kT/h). They're forward rates, in the limit of high pressure, with any complex in a steady state. An error of 10 kJ/mol changes one eightfold at 300 °C. The shared entropies' error can be tenfold too, and isn't in the spread."}, "known_errors": ["Against measurements on small molecules, ωB97M-V missed three of our five marks. Its reaction enthalpies are off by 7 kJ/mol on average (8%) in 27 cases with no transition metal, which passed, and by 20 (24%) in 14 with one, which missed. Its 16 rates of abstraction are off threefold on average, which passed. Its 12 other rates are off twentyfold, and their changes between like cases by 106%, which missed. The worst are its only two of transition metals: Ti(NMe2)4 with NH3 is ten million times too slow, for no known reason, and Fe(CO)4 with H2, which changes spin, 20,000 times too fast. Its 20 activation energies are off by 7 kJ/mol (42%), which missed. In that order CCSD(T), which lacks that Ti case, is off by 6%, 16%, elevenfold, eightfold and 21%. Four more cases have no calculated rate. Nearly all the rates are of silanes and germanes, and none is of Mo, W, Ru, Rh or Ir, nor of an exchange between centres, a silylation, an addition to an oxo or a transfer of O.", "In 47 random cases with a rate, most of them small, a separate search from other random starts gave one over ten times higher in 1 (2%), by 300,000 times, and over ten times lower in 2.", "DFT refines only the potential's lowest saddle for a stage, unless that fails. "], "molecules": {"GeCl3CH2CH3": {"spin": "singlet", "reacting_bonds": ["Ge–Cl 2.13 Å, order 1.07"], "charges_e": ["Ge +0.42"], "dipole_D": 2.95, "symmetry_number": 1}, "Zn(C2H5)2": {"spin": "singlet", "reacting_bonds": ["Zn–C 1.96 Å, order 0.97"], "charges_e": ["Zn +0.48"], "dipole_D": 0.13, "symmetry_number": 2}, "GeCl2(CH2CH3)2": {"spin": "singlet", "reacting_bonds": ["Ge–C 1.93 Å, order 1.04"], "charges_e": ["Ge +0.42"], "dipole_D": 3.15, "symmetry_number": 2}, "Zn(C2H5)Cl": {"spin": "singlet", "reacting_bonds": ["Zn–Cl 2.11 Å, order 1.02"], "charges_e": ["Zn +0.50"], "dipole_D": 2.61, "symmetry_number": 1}}, "reaction_enthalpy_at_298_K_kJ_mol": {"ωB97M-V": -102.2, "PW6B95-D3(BJ)": -101.2, "PBE0-D3(BJ)": -101.3, "r²SCAN-D4": -99.1, "CCSD(T)": -102.8, "range": "3.7 kJ/mol, 4% of their mean size", "signs": "agree"}, "of_which_zero_point_kJ_mol": 4.0, "reaction_entropy_at_298_K_J_mol_K": -18.5, "ωB97M-V_reaction_free_energy_at_1_bar_kJ_mol": {"100 °C": -95.4, "200 °C": -93.5, "300 °C": -91.7, "400 °C": -89.8}, "paths": [{"whole_spin": "singlet", "tries": 208, "path": "The lowest found. A lower one may exist.", "stages": [{"saddle_between": "the reactants' complex and the products' complex, by descents on the potential, whose saddle is like this one", "imaginary_mode_cm-1": "118i", "enthalpy_over_the_free_reactants_at_298_K_kJ_mol": {"ωB97M-V": 65.3, "PW6B95-D3(BJ)": 56.3, "PBE0-D3(BJ)": 61.1, "r²SCAN-D4": 58.0, "range": "9.0 kJ/mol, 15% of their mean size", "signs": "agree"}, "of_which_zero_point_kJ_mol": 4.5, "entropy_at_298_K_J_mol_K": -204.7, "parting": ["Ge–Cl 2.24 Å, order 0.79", "Zn–C 2.14 Å, order 0.51"], "forming": ["Ge–C 2.33 Å, order 0.50", "Zn–Cl 2.57 Å, order 0.32"], "other_bonds_between_the_two": ["Cl–Zn 2.59 Å, order 0.29"], "charge_on_the_first_reactants_atoms_e": -0.1, "structure_Å": "C 0.00 0.00 0.00; H -0.70 -0.22 -0.83; H 1.01 -0.32 -0.32; H -0.30 -0.62 0.86; C -0.02 1.48 0.39; H -1.01 1.81 0.70; H 0.70 1.69 1.20; Ge 0.61 2.54 -1.13; Cl 0.96 4.73 -1.09; Cl 0.79 1.76 -3.22; Cl 2.77 2.12 -0.77; Zn -0.46 4.01 -3.14; C -0.44 5.25 -4.64; H -1.21 6.03 -4.47; H -0.75 4.71 -5.55; C 0.94 5.90 -4.85; H 1.26 6.46 -3.95; H 1.72 5.14 -5.05; H 0.94 6.60 -5.69; C -1.61 2.95 -1.68; H -1.75 1.88 -1.45; H -2.21 3.01 -2.62; C -2.25 3.86 -0.63; H -1.67 3.89 0.30; H -3.28 3.54 -0.37; H -2.30 4.90 -0.98"}], "lowest_complexes_found": [{"what": "the products' complex", "enthalpy_over_the_free_reactants_at_298_K_kJ_mol": {"ωB97M-V": -136.2, "PW6B95-D3(BJ)": -135.7, "PBE0-D3(BJ)": -133.7, "r²SCAN-D4": -131.7, "range": "4.5 kJ/mol, 3% of their mean size", "signs": "agree"}, "entropy_at_298_K_J_mol_K": -178.2, "parting": ["Ge–Cl 3.93 Å, order 0.00", "Zn–C 4.39 Å, order 0.00"], "forming": ["Ge–C 1.93 Å, order 1.08", "Zn–Cl 2.15 Å, order 0.94"], "other_bonds_between_the_two": ["Cl–Zn 2.87 Å, order 0.13", "Cl–Zn 2.89 Å, order 0.12"], "charge_on_the_first_reactants_atoms_e": -0.16}]}], "rates": {"°C": [100, 200, 300, 400], "log10_rate_constant_cm3_per_molecule_and_s": {"ωB97M-V": [-26.3, -24.3, -22.9, -21.9], "PW6B95-D3(BJ)": [-25.1, -23.3, -22.1, -21.2], "PBE0-D3(BJ)": [-25.7, -23.8, -22.5, -21.6], "r²SCAN-D4": [-25.3, -23.4, -22.2, -21.3], "range": [1.2, 1.0, 0.8, 0.7]}, "ωB97M-V_log10_chance_per_collision": [-16.7, -14.7, -13.4, -12.4], "ωB97M-V_limited_at_300_°C_by": "a saddle", "ωB97M-V_tunnelling_factor_at_the_highest_saddle": [1.0, 1.0, 1.0, 1.0]}, "run_times": ["search over shapes, conformers and spins, with the learned potential OrbMol-v2, 4 runs (9 to 17 atoms): 16 to 44 s each on 4 vCPUs (AMD EPYC, Intel Xeon).", "ωB97X-D3(BJ) relaxations and vibrations, and single points in four functionals, in PySCF, 3 runs (11 to 17 atoms): 303 to 1,271 s each on 8 vCPUs (AMD EPYC).", "ωB97X-D3(BJ) relaxations and vibrations, and single points in four functionals, in PySCF (9 atoms): 205 s on 4 vCPUs (AMD EPYC).", "search for a reaction's path, with the learned potential OrbMol-v2, 2 runs (26 atoms): 993 to 1,022 s each on 16 vCPUs (AMD EPYC).", "ωB97X-D3(BJ) saddle search and vibrations, and single points in four functionals, in PySCF (26 atoms): 2,507 s on 16 vCPUs (AMD EPYC).", "ωB97X-D3(BJ) relaxation of a complex, its vibrations, and single points in four functionals, in PySCF (26 atoms): 3,270 s on 16 vCPUs (AMD EPYC).", "CCSD(T) in a triple-zeta basis, and MP2 in that and a quadruple-zeta one, in PySCF, 2 runs (11 to 15 atoms): 701 to 1,568 s each on 16 vCPUs (AMD EPYC, Intel Xeon).", "CCSD(T) in a triple-zeta basis, and MP2 in that and a quadruple-zeta one, in PySCF (17 atoms): 2,761 s on 32 vCPUs (AMD EPYC).", "CCSD(T) in a triple-zeta basis, and MP2 in that and a quadruple-zeta one, in PySCF (9 atoms): 350 s on 8 vCPUs (AMD EPYC)."]}